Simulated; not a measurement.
{"material": "P2₁/c As₂Se₃(010) on P-3m1 SrMg₂Bi₂(0001)", "family": "junctions of semiconductors and insulators", "design": {"substrate": "SrMg2Bi2", "film": "As2Se3", "fit": 1}, "method": "One abrupt interface between two stoichiometric slabs in vacuum, at 0 K, with the film strained to the substrate. Indices are on the axes of each space group's standard setting. Each crystal was relaxed beforehand in r²SCAN+rVV10 in VASP. The learned potential PET-MAD ranked its faces and endings, and with D3 chose the arrangement, and but for magnetic metals and some other magnets set the film's thinning and inner displacements and each slab's far face, which DFT holds as they are. r²SCAN+rVV10 in our DFT code (PAW, 480 eV, dipole correction) relaxed up to 6 Å on each side of the interface, and the same atoms of each slab alone, for up to three pairs of endings. The values are those of the pair with the highest work of separation less the cost of its two cuts, which is the potential's less what the bare slabs gain in DFT. Band edges are those of the unstrained bulk crystals in HSE06, plus any spin–orbit shift, lined up by the atoms' potentials in each slab's middle, and followed to the interface along any field there. The spin–orbit shifts of SrMg₂Bi₂ are HSE06's own, on that build. They're how far the whole zone's edges move, against the mean potential, when the coupling is turned on. The spin–orbit shifts of As₂Se₃ are from r²SCAN in VASP.", "check_against_measurements": {"summary": "The valence offsets were compared with published measurements on 103 pairs, whatever face was measured, and the conduction offsets on 40, many of them derived from measured gaps. They were 0.91 and 0.93 eV off (root mean square). Half of the valence offsets were within 0.38 eV, but 19 missed by over 1 eV, and the worst by 3.9 eV. Sorted afterwards, those with a face that is said to be made neutral by a partly filled plane, or with a warning of a field, did no better than predicting no change, and those with a gap of over 6 eV were about 1.2 eV off. The work and the dipole are unchecked. About a fifth of the library was added after this comparison: most of its magnets, ordered alloys and semimetals, every crystal of over 24 atoms, and those with Pr, Nd or a noble gas.", "properties": {"valence offset": {"bar": "missed, with a mean error in a change of 0.92 eV, against a bar of 0.35 and 1.76 for predicting no change", "least_change_taken_as_resolved": "0.95 eV"}, "conduction offset": {"bar": "missed, with a mean error in a change of 0.70 eV, against a bar of 0.35 and 1.42 for predicting no change", "least_change_taken_as_resolved": "0.95 eV"}}}, "warnings": ["Nothing tests how far the two crystals would react in time, or whether this interface could be grown. Other faces, endings or oxygen contents can give very different values."], "caution": "Some of these results are doubtful; see the notes after them.", "substrate": {"formula": "SrMg2Bi2", "space_group": "P-3m1", "lattice_lengths_A": [4.796, 4.796, 7.939], "face": "(0001)", "cells_in_the_ending": 1, "outer_planes_before_relaxing": "Mg, Bi at 1.0 Å, Sr at 3.0 Å", "on_the_relaxed_bare_face": "each element's outermost atom lies at a depth of 0.0 Å for Mg, 0.6 Å for Bi and 2.7 Å for Sr", "hse06_gap_eV": 0.48, "r2scan_rvv10_gap_without_spin_orbit_coupling_eV": 1.14, "spin_orbit_coupling_included": true, "bare_ionisation_energy_eV": 3.39, "bare_electron_affinity_eV": 2.91}, "film": {"formula": "As2Se3", "space_group": "P2_1/c", "lattice_lengths_A": [4.306, 9.982, 12.828], "face": "(010)", "cells_in_the_ending": 1, "outer_planes_before_relaxing": "Se₂, As₂Se at 1.0 Å, As₂Se at 2.2 Å, Se₂ at 3.0 Å", "on_the_relaxed_bare_face": "each element's outermost atom lies at a depth of 0.0 Å for Se and 0.9 Å for As", "note": "The lattice lengths are the unstrained crystal's, and the bare levels the strained film's.", "hse06_gap_eV": 1.95, "r2scan_rvv10_gap_without_spin_orbit_coupling_eV": 1.47, "spin_orbit_coupling_included": true, "bare_ionisation_energy_eV": 5.61, "bare_electron_affinity_eV": 3.66}, "fit": "2 cells of As₂Se₃(010) on 5 of SrMg₂Bi₂(0001), with [100] along [1-100], in 99.6 Å² and 175 atoms; the film is strained by −1.0% and −3.6% in the plane and +1.3% along its normal", "values": {"valence_offset_eV": -1.81, "conduction_offset_eV": -0.34, "work_of_separation_J_per_m2": 0.58, "shortest_distance_across_A": 2.67, "interface_dipole_eV": 0.41, "alignment": "staggered (type II), with the lower conduction edge in As₂Se₃ and the higher valence edge in SrMg₂Bi₂"}, "standard_errors": {}, "definitions": {"valence_offset_eV": "The film's valence edge less the substrate's.", "conduction_offset_eV": "The film's conduction edge less the substrate's.", "work_of_separation_J_per_m2": "The energy to part the interface into two relaxed slabs, with the film still strained.", "shortest_distance_across_A": "The shortest distance between an atom of the substrate and one of the film.", "interface_dipole_eV": "How far joining raises the film's levels against the substrate's, from where a common vacuum level puts them."}, "search": ["the learned potential PET-MAD, with D3's dispersion, relaxed 32 placings, and has a work of separation of 0.59 J/m² for this one", "SrMg₂Bi₂ ends, before relaxing and in one cell of its face, in Mg, Bi at 1.0 Å, Sr at 3.0 Å", "As₂Se₃ ends, before relaxing and in one cell of its face, in Se₂, As₂Se at 1.0 Å, As₂Se at 2.2 Å, Se₂ at 3.0 Å"], "other_endings": [], "bonding": "shortest distance across 2.67 Å (Se–Mg, the film's atom first); contacts within 1.17 times their covalent radii and 0.7 Å of both atoms' shortest: Se–Mg 4.0 per nm² at 2.67–2.95 Å, As–Mg 2.0 per nm² at 2.87–2.91 Å", "structure": {"cell_A": [[0.0, 8.307, 0.0], [-11.99, -4.153, 0.0], [0.0, 0.0, 60.48]], "symbols": "Mg Bi Sr Bi Mg Mg Bi Sr Bi Mg Mg Bi Sr Bi Mg Mg Bi Sr Bi Mg Mg Bi Sr Bi Mg Mg Bi Sr Bi Mg Mg Bi Sr Bi Mg Mg Bi Sr Bi Mg Mg Bi Sr Bi Mg Mg Bi Sr Bi Mg Mg Bi Sr Bi Mg Mg Bi Sr Bi Mg Mg Bi Sr Bi Mg Mg Bi Sr Bi Mg Mg Bi Sr Bi Mg Se Se As As Se Se As As Se Se Se Se As As Se Se As As Se Se Se Se As As Se Se As As Se Se Se Se As As Se Se As As Se Se Se Se As As Se Se As As Se Se Se Se As As Se Se As As Se Se Se Se As As Se Se As As Se Se Se Se As As Se Se As As Se Se Se Se As As Se Se As As Se Se Se Se As As Se Se As As Se Se", "substrate_atoms": 75, "positions_from_the_learned_potential_A": [[-7.2, 1.39, 6.83], [-9.59, 2.77, 7.41], [-9.59, 0.0, 9.53], [-7.19, 1.38, 11.56], [-9.59, 2.77, 12.53], [-7.19, 1.38, 14.52], [-9.59, 2.77, 15.48], [-9.59, 0.0, 17.49], [-7.19, 1.38, 19.5], [-9.59, 2.77, 20.46], [-7.19, 1.38, 22.45], [-9.59, 2.77, 23.41], [-9.57, 0.03, 25.44], [-7.09, 1.42, 27.58], [-9.63, 2.75, 28.12], [-2.4, 1.39, 6.83], [-4.8, 2.77, 7.41], [-4.79, 0.0, 9.53], [-2.4, 1.38, 11.56], [-4.8, 2.77, 12.53], [-2.4, 1.38, 14.52], [-4.8, 2.77, 15.48], [-4.8, 0.0, 17.49], [-2.4, 1.38, 19.5], [-4.8, 2.77, 20.46], [-2.4, 1.38, 22.45], [-4.8, 2.77, 23.41], [-4.81, -0.02, 25.51], [-2.38, 1.39, 27.28], [-4.61, 2.79, 28.46], [-4.8, 5.54, 6.83], [-7.19, -1.38, 7.41], [-7.19, 4.16, 9.53], [-4.8, 5.54, 11.56], [-7.19, -1.38, 12.53], [-4.8, 5.54, 14.52], [-7.19, -1.38, 15.48], [-7.19, 4.15, 17.49], [-4.8, 5.54, 19.5], [-7.19, -1.38, 20.46], [-4.8, 5.54, 22.45], [-7.19, -1.38, 23.41], [-7.15, 4.15, 25.5], [-4.88, 5.58, 27.69], [-7.41, -1.35, 28.43], [-9.59, -2.77, 6.83], [-0.0, 2.77, 7.41], [-11.99, -4.15, 9.53], [-9.59, -2.77, 11.56], [-0.0, 2.77, 12.53], [-9.59, -2.77, 14.52], [-0.0, 2.77, 15.48], [0.0, 0.0, 17.49], [-9.59, -2.77, 19.5], [-0.0, 2.77, 20.46], [-9.59, -2.77, 22.45], [-0.0, 2.77, 23.41], [-0.01, 8.28, 25.42], [-9.63, -2.76, 27.23], [-0.0, 2.72, 28.39], [-0.0, 5.54, 6.83], [-2.4, 6.92, 7.41], [-2.39, 4.16, 9.53], [-0.0, 5.54, 11.56], [-2.4, 6.92, 12.53], [-0.0, 5.54, 14.52], [-2.4, 6.92, 15.48], [-2.4, 4.15, 17.49], [-0.0, 5.54, 19.5], [-2.4, 6.92, 20.46], [-0.0, 5.54, 22.45], [-2.4, 6.92, 23.41], [-2.43, 4.18, 25.46], [-0.0, 5.48, 27.33], [-2.34, 6.92, 28.18], [-3.23, 6.05, 53.65], [-8.58, -2.24, 53.48], [-1.55, 7.58, 52.77], [-10.26, -0.71, 52.61], [-5.93, 4.09, 52.6], [-11.93, -2.16, 51.58], [-4.27, 5.54, 51.56], [-7.52, 5.5, 51.42], [-2.6, 4.0, 50.7], [-9.22, 3.99, 50.51], [-5.64, -0.54, 48.63], [-0.3, 3.61, 48.32], [-7.37, -2.02, 47.74], [-10.63, -2.09, 47.5], [-2.94, 5.6, 47.51], [-8.95, -0.63, 46.49], [-4.63, 4.15, 46.5], [-1.37, 0.04, 46.26], [-6.3, 5.7, 45.68], [-11.65, -2.62, 45.37], [-3.29, 5.95, 43.57], [-8.66, -2.36, 43.27], [-1.59, 7.44, 42.68], [-10.32, -0.82, 42.44], [-6.01, 3.97, 42.45], [-0.02, 1.88, 41.42], [-4.31, 5.41, 41.44], [-7.59, 5.37, 41.21], [-2.66, 3.86, 40.61], [-9.3, 3.87, 40.31], [-5.64, -0.54, 38.51], [-0.3, 3.61, 38.2], [-7.37, -2.02, 37.63], [-10.63, -2.09, 37.38], [-2.94, 5.6, 37.39], [-8.95, -0.63, 36.38], [-4.63, 4.15, 36.38], [-1.37, 0.04, 36.14], [-6.3, 5.7, 35.57], [-11.65, -2.62, 35.25], [-3.41, 6.02, 33.37], [-8.55, -2.07, 33.05], [-1.64, 7.5, 32.81], [-10.28, -0.54, 32.34], [-5.98, 4.15, 31.94], [-11.98, -1.98, 31.21], [-4.34, 5.74, 31.03], [-7.72, 5.5, 30.94], [-2.61, 4.22, 30.28], [-9.61, 4.06, 30.48], [-3.23, 1.9, 53.65], [-8.58, 1.92, 53.48], [-1.55, 3.43, 52.77], [-10.26, 3.44, 52.61], [-5.93, -0.07, 52.6], [-11.93, 2.0, 51.58], [-4.27, 1.39, 51.56], [-7.52, 1.34, 51.42], [-2.6, -0.16, 50.7], [-9.22, -0.17, 50.51], [-5.64, 3.61, 48.63], [-0.3, 7.77, 48.32], [-7.37, 2.13, 47.74], [-10.63, 2.06, 47.5], [-2.94, 1.44, 47.51], [-8.95, 3.52, 46.49], [-4.63, -0.0, 46.5], [-1.37, 4.19, 46.26], [-6.3, 1.55, 45.68], [-11.65, 1.53, 45.37], [-3.29, 1.79, 43.57], [-8.66, 1.79, 43.27], [-1.59, 3.29, 42.68], [-10.32, 3.33, 42.44], [-6.01, -0.18, 42.45], [-0.02, 6.03, 41.42], [-4.31, 1.26, 41.44], [-7.59, 1.21, 41.21], [-2.66, -0.29, 40.61], [-9.3, -0.28, 40.31], [-5.64, 3.61, 38.51], [-0.3, 7.77, 38.2], [-7.37, 2.13, 37.63], [-10.63, 2.06, 37.38], [-2.94, 1.44, 37.39], [-8.95, 3.52, 36.38], [-4.63, -0.0, 36.38], [-1.37, 4.19, 36.14], [-6.3, 1.55, 35.57], [-11.65, 1.53, 35.25], [-3.42, 2.08, 33.13], [-8.55, 1.86, 33.24], [-1.65, 3.58, 32.41], [-10.31, 3.37, 32.73], [-6.0, -0.0, 31.93], [-0.0, 6.2, 31.54], [-4.25, 1.35, 31.0], [-7.63, 1.58, 30.97], [-2.36, -0.1, 30.56], [-9.35, 0.07, 30.18]], "relaxed_positions_A": [[-7.2, 1.39, 6.83], [-9.59, 2.77, 7.41], [-9.59, 0.0, 9.53], [-7.19, 1.38, 11.56], [-9.59, 2.77, 12.53], [-7.19, 1.38, 14.52], [-9.59, 2.77, 15.48], [-9.59, 0.0, 17.49], [-7.19, 1.38, 19.5], [-9.59, 2.77, 20.46], [-7.19, 1.38, 22.45], [-9.59, 2.77, 23.41], [-9.59, 0.0, 25.4], [-7.13, 1.4, 27.61], [-9.65, 2.73, 28.14], [-2.4, 1.39, 6.83], [-4.8, 2.77, 7.41], [-4.79, 0.0, 9.53], [-2.4, 1.38, 11.56], [-4.8, 2.77, 12.53], [-2.4, 1.38, 14.52], [-4.8, 2.77, 15.48], [-4.8, 0.0, 17.49], [-2.4, 1.38, 19.5], [-4.8, 2.77, 20.46], [-2.4, 1.38, 22.45], [-4.8, 2.77, 23.41], [-4.8, 0.01, 25.45], [-2.37, 1.39, 27.38], [-4.66, 2.74, 28.46], [-4.8, 5.54, 6.83], [-7.19, -1.38, 7.41], [-7.19, 4.16, 9.53], [-4.8, 5.54, 11.56], [-7.19, -1.38, 12.53], [-4.8, 5.54, 14.52], [-7.19, -1.38, 15.48], [-7.19, 4.15, 17.49], [-4.8, 5.54, 19.5], [-7.19, -1.38, 20.46], [-4.8, 5.54, 22.45], [-7.19, -1.38, 23.41], [-7.19, 4.15, 25.45], [-4.86, 5.57, 27.8], [-7.4, -1.36, 28.45], [-9.59, -2.77, 6.83], [-0.0, 2.77, 7.41], [-11.99, -4.15, 9.53], [-9.59, -2.77, 11.56], [0.0, 2.77, 12.53], [-9.59, -2.77, 14.52], [0.0, 2.77, 15.48], [0.0, 0.0, 17.49], [-9.59, -2.77, 19.5], [0.0, 2.77, 20.46], [-9.59, -2.77, 22.45], [0.0, 2.77, 23.41], [-0.01, 8.28, 25.4], [-9.63, -2.77, 27.31], [0.01, 2.75, 28.47], [-0.0, 5.54, 6.83], [-2.4, 6.92, 7.41], [-2.39, 4.16, 9.53], [0.0, 5.54, 11.56], [-2.4, 6.92, 12.53], [0.0, 5.54, 14.52], [-2.4, 6.92, 15.48], [-2.4, 4.15, 17.49], [0.0, 5.54, 19.5], [-2.4, 6.92, 20.46], [0.0, 5.54, 22.45], [-2.4, 6.92, 23.41], [-2.39, 4.15, 25.42], [0.0, 5.47, 27.35], [-2.29, 6.91, 28.21], [-3.17, 6.18, 53.66], [-8.52, -2.11, 53.5], [-1.49, 7.71, 52.78], [-10.19, -0.58, 52.62], [-5.87, 4.22, 52.62], [-11.87, -2.03, 51.6], [-4.2, 5.67, 51.57], [-7.46, 5.63, 51.44], [-2.53, 4.13, 50.72], [-9.15, 4.11, 50.53], [-5.58, -0.41, 48.64], [-0.24, 3.74, 48.34], [-7.31, -1.9, 47.76], [-10.57, -1.96, 47.52], [-2.88, 5.73, 47.53], [-8.88, -0.5, 46.51], [-4.57, 4.28, 46.51], [-1.31, 0.17, 46.28], [-6.23, 5.83, 45.7], [-11.59, -2.49, 45.39], [-3.23, 6.07, 43.59], [-8.6, -2.24, 43.29], [-1.52, 7.57, 42.69], [-10.26, -0.69, 42.46], [-5.95, 4.1, 42.47], [0.05, 2.01, 41.44], [-4.25, 5.54, 41.46], [-7.53, 5.5, 41.23], [-2.59, 3.99, 40.63], [-9.24, 4.0, 40.33], [-5.58, -0.41, 38.53], [-0.24, 3.74, 38.22], [-7.31, -1.9, 37.65], [-10.57, -1.96, 37.4], [-2.88, 5.73, 37.41], [-8.88, -0.5, 36.4], [-4.57, 4.28, 36.4], [-1.31, 0.17, 36.16], [-6.23, 5.83, 35.59], [-11.59, -2.49, 35.27], [-3.4, 5.98, 33.4], [-8.55, -2.06, 33.04], [-1.67, 7.5, 32.86], [-10.26, -0.49, 32.36], [-6.01, 4.18, 31.9], [-11.99, -1.93, 31.25], [-4.35, 5.75, 30.96], [-7.75, 5.51, 30.91], [-2.62, 4.21, 30.25], [-9.65, 4.07, 30.45], [-3.17, 2.03, 53.66], [-8.52, 2.05, 53.5], [-1.49, 3.56, 52.78], [-10.19, 3.57, 52.62], [-5.87, 0.06, 52.62], [-11.87, 2.13, 51.6], [-4.2, 1.51, 51.57], [-7.46, 1.47, 51.44], [-2.53, -0.03, 50.72], [-9.15, -0.04, 50.53], [-5.58, 3.74, 48.64], [-0.24, 7.89, 48.34], [-7.31, 2.26, 47.76], [-10.57, 2.19, 47.52], [-2.88, 1.57, 47.53], [-8.88, 3.65, 46.51], [-4.57, 0.13, 46.51], [-1.31, 4.32, 46.28], [-6.23, 1.68, 45.7], [-11.59, 1.66, 45.39], [-3.23, 1.92, 43.59], [-8.6, 1.92, 43.29], [-1.52, 3.41, 42.69], [-10.26, 3.46, 42.46], [-5.95, -0.06, 42.47], [0.05, 6.16, 41.44], [-4.25, 1.38, 41.46], [-7.53, 1.34, 41.23], [-2.59, -0.16, 40.63], [-9.24, -0.15, 40.33], [-5.58, 3.74, 38.53], [-0.24, 7.89, 38.22], [-7.31, 2.26, 37.65], [-10.57, 2.19, 37.4], [-2.88, 1.57, 37.41], [-8.88, 3.65, 36.4], [-4.57, 0.13, 36.4], [-1.31, 4.32, 36.16], [-6.23, 1.68, 35.59], [-11.59, 1.66, 35.27], [-3.43, 2.1, 33.16], [-8.56, 1.85, 33.24], [-1.69, 3.65, 32.45], [-10.29, 3.4, 32.74], [-5.98, 0.01, 31.93], [-0.01, 6.22, 31.59], [-4.23, 1.37, 31.0], [-7.62, 1.6, 30.96], [-2.35, -0.09, 30.57], [-9.33, 0.08, 30.15]], "largest_force_eV_per_A": 0.065}, "notes_on_the_results": {"warnings": ["The comparison with measurements had no search of the whole zone, and took every spin–orbit shift from r²SCAN, so it doesn't test how the edges of SrMg₂Bi₂ are found here."]}, "run_times": ["structure search with the learned potential PET-MAD and D3 (175 atoms): 343 s on 16 vCPUs (AMD EPYC).", "r²SCAN+rVV10 potentials and edges of a bulk crystal in our DFT code, 2 runs (5 to 20 atoms): 5 to 7 s each on 16 vCPUs (AMD EPYC).", "HSE06 band edges of a bulk crystal in our DFT code, 2 runs (5 to 20 atoms): 10 to 35 s each on 16 vCPUs (AMD EPYC).", "r²SCAN+rVV10 relaxation of a slab in our DFT code, 3 runs (75 to 175 atoms): 85 to 873 s each on 16 vCPUs (Intel Xeon).", "r²SCAN+rVV10 single point of a slab in our DFT code, 3 runs (75 to 175 atoms): 46 to 861 s each on 16 vCPUs (AMD EPYC, Intel Xeon).", "HSE06 band edges of SrMg₂Bi₂, at listed points and over the zone, in our DFT code (5 atoms): 22 s on 16 vCPUs (Intel Xeon).", "HSE06 band edges of SrMg₂Bi₂ over the zone, without and with spin–orbit coupling, each started from r²SCAN, in our DFT code (5 atoms): 219 s on 16 vCPUs (Intel Xeon).", "HSE06 band edges of As₂Se₃, at listed points and over the zone, in our DFT code (20 atoms): 42 s on 16 vCPUs (Intel Xeon)."]}